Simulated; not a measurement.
{"series": "The cleavage of diamond-cubic Si on (1 1 1), with H between sites", "what_changes": "the coverage", "about": "These values are gathered from the members' own records, and the series may have further members that aren't given here. A pair of members is compared in the methods that have both. The methods disagree on it if two put it in opposite orders, each by more than any stated margin, and it's otherwise too close to tell if one is within that margin. Signs are counted likewise. A percentage is null where the mean size is within the margin. Agreement between methods doesn't show that they're right.", "quantities": [{"quantity": "the change in the relaxed work of separation, in eV for each guest", "methods_and_checks": ["The work of separation is the energy to part the crystal at a cut, per unit area, and so is the sum of the two new faces' energies. The rigid one moves the two sides apart with no atom relaxed, and the traction is its slope with the opening. The relaxed work's change for each guest is the guest's energy on the new face less that in the crystal, which is the segregation energy in Rice and Wang's theory of embrittlement. A negative one weakens the crystal. The number of guests is fixed, as in a fast fracture, and every cell is neutral. r²SCAN relaxed a member in VASP 6.6.1 (a patched build), and any other functional is a single point on its structures, strained to its own lattice but for HSE06 and r²SCAN+rVV10. Values of this sort haven't been checked against measurements."], "members": [{"member": "1.95 per nm²", "note": "From either of two starts, a single point for r²SCAN's value kept under half the moments of the state that it repeats, so it may be another magnetic state's. From either of two starts, a single point for PBEsol's value kept under half the moments of the state that it repeats, so it may be another magnetic state's. From either of two starts, a single point for r²SCAN+rVV10's value kept under half the moments of the state that it repeats, so it may be another magnetic state's. The clean slab's relaxation reaches its held middle, whose bonds changed by up to 4.2% and whose forces reach 0.6 eV/Å. So a thicker slab may give a lower work. "}, {"member": "3.9 per nm²", "note": "From either of two starts, a single point for PBEsol's value kept under half the moments of the state that it repeats, so it may be another magnetic state's. The clean slab's relaxation reaches its held middle, whose bonds changed by up to 4.3% and whose forces reach 0.6 eV/Å. So a thicker slab may give a lower work. ", "r2SCAN": -2.66, "PBEsol": -2.18, "r2SCAN+rVV10": -2.67, "HSE06": -2.83}, {"member": "7.8 per nm²", "note": "The parted crystal is nearly as low as the guests' form in the crystal, or lower. So that form is probably only metastable, and a crack with the guests on its faces, which wasn't searched, may lie lower.", "r2SCAN": -2.45, "PBEsol": -2.27, "r2SCAN+rVV10": -2.48, "HSE06": -2.61}, {"member": "15.61 per nm²", "note": "The guests by themselves part the crystal by 3.2 Å, so the work is only what is left of it. A work under about 0.02 J/m², or a traction under about 0.5 GPa, is within its error of zero.", "r2SCAN": -1.25, "PBEsol": -1.3, "r2SCAN+rVV10": -1.32, "HSE06": -1.28}]}, {"quantity": "the change in the peak of the rigid traction, in per cent", "methods_and_checks": ["The work of separation is the energy to part the crystal at a cut, per unit area, and so is the sum of the two new faces' energies. The rigid one moves the two sides apart with no atom relaxed, and the traction is its slope with the opening. The relaxed work's change for each guest is the guest's energy on the new face less that in the crystal, which is the segregation energy in Rice and Wang's theory of embrittlement. A negative one weakens the crystal. The number of guests is fixed, as in a fast fracture, and every cell is neutral. r²SCAN relaxed a member in VASP 6.6.1 (a patched build), and any other functional is a single point on its structures, strained to its own lattice but for HSE06 and r²SCAN+rVV10. Values of this sort haven't been checked against measurements."], "members": [{"member": "1.95 per nm²", "note": "From either of two starts, a single point for r²SCAN's value kept under half the moments of the state that it repeats, so it may be another magnetic state's. From either of two starts, a single point for PBEsol's value kept under half the moments of the state that it repeats, so it may be another magnetic state's. From either of two starts, a single point for r²SCAN+rVV10's value kept under half the moments of the state that it repeats, so it may be another magnetic state's. The clean slab's relaxation reaches its held middle, whose bonds changed by up to 4.2% and whose forces reach 0.6 eV/Å. So a thicker slab may give a lower work. ", "r2SCAN": -21.5, "PBEsol": -17.7, "r2SCAN+rVV10": -20.7}, {"member": "3.9 per nm²", "note": "From either of two starts, a single point for PBEsol's value kept under half the moments of the state that it repeats, so it may be another magnetic state's. The clean slab's relaxation reaches its held middle, whose bonds changed by up to 4.3% and whose forces reach 0.6 eV/Å. So a thicker slab may give a lower work. ", "r2SCAN": -41.9, "PBEsol": -36.5, "r2SCAN+rVV10": -40.3}, {"member": "7.8 per nm²", "note": "The parted crystal is nearly as low as the guests' form in the crystal, or lower. So that form is probably only metastable, and a crack with the guests on its faces, which wasn't searched, may lie lower.", "r2SCAN": -67.9, "PBEsol": -64.7, "r2SCAN+rVV10": -66.0}, {"member": "15.61 per nm²", "note": "The guests by themselves part the crystal by 3.2 Å, so the work is only what is left of it. A work under about 0.02 J/m², or a traction under about 0.5 GPa, is within its error of zero.", "r2SCAN": -99.8, "PBEsol": -99.7, "r2SCAN+rVV10": -98.5}], "agreement": {"margin": 1.0, "all methods": {"on_each_member's_sign": {"agree": 4, "disagree": 0}, "on_each_pair's_order": {"agree": 6, "disagree": 0}}, "PBEsol against r2SCAN": {"on_each_member's_sign": {"agree": 4, "disagree": 0}, "on_each_pair's_order": {"agree": 6, "disagree": 0}, "mean_difference": 3.12, "mean_absolute_difference_as_percent_of_the_mean_size": 5.4, "mean_absolute_difference_in_changes_between_members_as_percent_of_their_mean_size": 6.3}, "r2SCAN+rVV10 against r2SCAN": {"on_each_member's_sign": {"agree": 4, "disagree": 0}, "on_each_pair's_order": {"agree": 6, "disagree": 0}, "mean_difference": 1.4, "mean_absolute_difference_as_percent_of_the_mean_size": 2.4, "mean_absolute_difference_in_changes_between_members_as_percent_of_their_mean_size": 1.4}}}]}